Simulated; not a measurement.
{"formula": "Y2Zr", "space_group": "C2/m", "property": "magnetic ground state among collinear orders", "method": {"name": "r²SCAN", "program": "dft", "known_error": "On metals with no moment on V to Ni or in an f shell in our tests, it told rightly whether a magnet has a net moment or is an antiferromagnet in 4 of 7, gave moments to 7 of 18 that have no magnetic order, and made weak magnets' moments several times too large. Its competing phases and elements may have used any of our builds. Put on one zero, their energies agreed within 0.13 meV per atom in nine of ten, but about one magnetic run in fifty ended in another state."}, "notes": ["The moments are spins alone, and a site's is that within a sphere whose radius is about 0.4 of its atom's shortest bond.", "A label such as Y1 counts that element's sites, in the structure's order."], "caution": "Some of these results are doubtful; see the notes after them.", "values": {"magnetic_order": "antiferromagnetic", "kind_of_order_is_decided_in_this_method": false, "net_moment_μB_per_formula_unit": 0.0, "site_moments_μB": {"Y1": [0.16, -0.16], "Y2": [0.14, -0.14], "Zr": [0.04, -0.04]}, "list_of_orders": [{"order": "the ground state's order (spins opposed in all of the Y1–Y1 pairs at 3.29 Å and all at 3.66 Å)", "energy_meV_per_magnetic_atom": -2.0}, {"order": "spins opposed in all of the Zr–Zr pairs at 3.17 Å, none of the Y1–Y1 pairs at 3.29 Å and all at 3.66 Å", "energy_meV_per_magnetic_atom": -1.1}, {"order": "parallel spins", "energy_meV_per_magnetic_atom": 0}]}, "structure": {"cell": {"a": 12.807, "b": 3.51, "c": 8.087, "beta": 102.79}, "sites": [["Y", "4i", 0.13, 0, 0.0328], ["Y", "4i", 0.1844, 0, 0.6361], ["Zr", "4i", 0.4733, 0, 0.681]], "relaxed_in": "r²SCAN", "starting_structure": "a guess, made by putting other elements into another crystal's structure, and relaxing or resizing it with learned potentials"}, "ground_state": {"method": "r²SCAN", "program": "dft", "energy_above_hull_meV_per_atom": 94}, "notes_on_the_results": {"notes": ["By their coarse meshes of k-points, the list's energies can be several meV off.", "The magnetic order is undecided, since the lowest states are too close to rank with confidence. One of them has a net moment of 0.6 μB per formula unit, and the values are for another. Spins are opposed in all of the Y1–Y1 pairs at 3.25 Å and in all of the Y1–Y2 pairs at 3.43 Å. DFT often gives a metal weak moments that the real one lacks, so this one's may not be real.", "This is the lowest state found from 12 collinear starts. The list's distances and energies, per Y, are from rougher runs with fewer k-points, on the structure relaxed from parallel spins. With the two compared states relaxed and with the full k-points, this state lies 2.3 meV per Y below parallel spins. The list leaves out further states, from +0.5 up."]}}